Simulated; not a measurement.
{"property": "nucleation of a metal on a surface: a small cluster, flat against heaped", "metal": "Mo", "atoms": 2, "substrate": "monolayer WS₂", "series": ["Mo clusters on monolayer WS₂, by the number of atoms", "Clusters of 2 atoms on monolayer WS₂, by the metal", "Clusters of 2 Mo atoms, by the substrate"], "slab": "It's one free-standing layer. Its cell has 48 atoms.", "method": "Plane-wave PAW DFT, with a dipole correction, a 2×2 k-mesh and 0.03 eV of Gaussian smearing, from which the energies are extrapolated to none. r²SCAN+rVV10 (cutoff 450 eV) chose the structures. PBEsol (420 eV) and rev-vdW-DF2 (420 eV) relaxed those again wherever they give a value, with no wider search. Each of these has its own lattice constant. HSE06+D3(BJ) (420 eV) gives single points on r²SCAN+rVV10's structures. In the DFT code each final energy had a search for lower electronic states with collinear spins, which doesn't try every magnetic order. There is no spin–orbit, zero-point or thermal term, and no vibrations were calculated. The free atom is in each method's lowest state, which needn't be the real atom's.", "search": "The learned potentials PET-MAD-S v1.6.0 and PET-OMat-S v1.0.0 (with D3) and a third one relaxed 350 random, grown and altered starts, and any that split or came within 4.3 Å of its periodic image was dropped. r²SCAN+rVV10 at 450 eV on a 1×1 k-mesh shifted off Γ began to relax 12 of their low structures, and went on with 7, of which 3 had the full settings. A potential also chose some of the relaxations' steps, but every structure here ends on DFT's own forces (at most 0.06 eV/Å, or 0.08 in the other relaxed methods). In rev-vdW-DF2 the lone adatom is a lower one, at another site or spin than the one that is printed, from a separate search for its diffusion in the same cell. The clusters had no such search, so that is left out of the agreement on the binding's sign.", "definitions": "A cluster is heaped if an atom sits on top of others, or stands over 1.2 Å above one and clearly further from the slab, so an upright one counts. Any other is called flat, and can be tilted, puckered or even three-dimensional. Either may be a saddle. One under which a bond of the slab has parted counts apart, as reacted. Reactions, alloying and defects weren't searched for. But for their difference, the energies are of the lower of flat and heaped, and a positive binding is a gain.", "known_errors": "This method missed our own marks against measurements. In r²SCAN+rVV10, dimers' binding on metals had a median error of 47% (0.09 eV; always guessing the measured median gives 34%), too strong in 6 of 14, with the right sign in 10 of 11 changes over 0.1 eV. Lone atoms' binding, nearly all on metals, had a median error of 26% (0.53 eV; always guessing the measured median gives 15%), too strong in 21 of 26, with the right sign in 48 of 62 changes over 0.1 eV. Whether the flat cluster of six is the lower gave the observed wetting in 50 of 59 pairs, and wrongly said 'wets' in 9 and 'does not wet' in 0, while guessing that metals alone are wetted gets 50. No nitride, silica or passivated face was among these. A search of twice the effort from another seed, on 25 random pairs of this sort, ended over 0.1 eV lower for 8 of 129 structures and as much higher for 1 (by at most 1.2 eV, or 11% of that one's binding against free atoms). It found 6 forms that the first hadn't, and missed 3. With a denser mesh (and a metal one layer thicker) or a wider sheet, the binding per atom of 12 clusters of four against free atoms moved by at most 0.09 eV (2%). Heaped less flat moved by at most 0.11 eV (10% of its mean size), but for one case whose new search missed the lowest heap, by 2.0 eV.", "energies_eV": {"heaped less flat, for the whole cluster (positive if flat is lower)": {"r²SCAN+rVV10": 0.17, "PBEsol": 0.31, "rev-vdW-DF2": 0.28, "HSE06+D3(BJ)": 0.23}, "binding per atom, against lone adatoms": {"r²SCAN+rVV10": 1.09, "HSE06+D3(BJ)": 0.99}, "binding of the last atom, against a lone adatom": {"r²SCAN+rVV10": 2.19, "HSE06+D3(BJ)": 1.98}, "energy per atom over the bulk metal": {"r²SCAN+rVV10": 4.08, "PBEsol": 4.16, "rev-vdW-DF2": 3.91}, "binding per atom, against free atoms": {"r²SCAN+rVV10": 1.9, "PBEsol": 2.96, "rev-vdW-DF2": 2.85, "HSE06+D3(BJ)": 2.04}}, "agreement_on_the_sign": {"heaped less flat, for the whole cluster (positive if flat is lower)": "all 4 methods agree", "binding per atom, against lone adatoms": "all 3 methods agree"}, "structures_in_r²SCAN+rVV10": {"surface_cell_ang": [[12.68, 0.0], [6.34, 10.98]], "flat": {"shape": "a line", "raised_atoms": 0, "distances_between_neighbours_ang": [2.03], "each_atom's_nearest_in_the_slab_ang": ["S 2.59", "S 2.71, S 2.71"], "heights_over_the_clean_slab's_highest_atom_but_H_ang": [2.53, 2.21], "largest_move_of_a_slab_atom_but_H_ang": 0.02, "bader_charge_e": 0.56, "atoms'_Hirshfeld_moments_muB": [2.3, -2.2], "moment_of_the_cell_muB": 0.0, "highest_filled_and_lowest_empty_level_on_the_mesh_from_the_vacuum_eV": [-4.4, -3.73], "binding_within_the_cluster_lifted_off_and_frozen_eV": 2.58, "binding_of_that_frozen_cluster_to_the_slab_eV": 1.23, "distance_to_its_periodic_image_ang": 11.0, "atoms_from_its_middle_ang": ["Mo -0.87 -0.50 0.16", "Mo 0.87 0.50 -0.16"], "nearest_slab_atoms_ang": ["S -1.34 -0.77 -2.37", "S 1.83 -0.76 -2.36", "S 0.26 1.97 -2.36"]}, "heaped": {"shape": "a line", "raised_atoms": 1, "distances_between_neighbours_ang": [2.03], "each_atom's_nearest_in_the_slab_ang": ["S 4.41", "S 2.70, S 2.70, S 2.70"], "heights_over_the_clean_slab's_highest_atom_but_H_ang": [4.03, 2.0], "largest_move_of_a_slab_atom_but_H_ang": 0.02, "bader_charge_e": 0.43, "atoms'_Hirshfeld_moments_muB": [2.7, -2.0], "moment_of_the_cell_muB": 0.0, "highest_filled_and_lowest_empty_level_on_the_mesh_from_the_vacuum_eV": [-4.15, -3.61], "binding_within_the_cluster_lifted_off_and_frozen_eV": 2.58, "binding_of_that_frozen_cluster_to_the_slab_eV": 1.06, "distance_to_its_periodic_image_ang": 12.7, "atoms_from_its_middle_ang": ["Mo 0.00 0.00 1.01", "Mo 0.00 0.00 -1.01"], "nearest_slab_atoms_ang": ["S 1.58 0.91 -3.00", "S -0.01 -1.84 -3.00", "S -1.59 0.91 -3.00"]}}, "states_in_HSE06+D3(BJ)": {"flat": {"moment_of_the_cell_muB": 0.0, "highest_filled_and_lowest_empty_level_on_the_mesh_from_the_vacuum_eV": [-4.33, -3.46]}, "heaped": {"moment_of_the_cell_muB": 0.0, "highest_filled_and_lowest_empty_level_on_the_mesh_from_the_vacuum_eV": [-4.13, -3.45]}, "clean slab": {"band_edges_from_the_vacuum_on_a_3x3_mesh_through_Gamma_eV": [-6.12, -3.79]}, "D3's_part_of_heaped_less_flat_which_can_jump_with_coordination_eV": 0.24}, "lone_adatom": {"binding_against_the_free_atom_eV": {"r²SCAN+rVV10": 0.81, "HSE06+D3(BJ)": 1.05}, "in_r²SCAN+rVV10": {"each_atom's_nearest_in_the_slab_ang": ["S 2.65, S 2.65, S 2.65"], "heights_over_the_clean_slab's_highest_atom_but_H_ang": [1.92], "largest_move_of_a_slab_atom_but_H_ang": 0.04, "bader_charge_e": 0.49, "atoms'_Hirshfeld_moments_muB": [4.8], "moment_of_the_cell_muB": 6.0, "highest_filled_and_lowest_empty_level_on_the_mesh_from_the_vacuum_eV": [-4.34, -3.68]}}, "free_atom's_unpaired_electrons": {"r²SCAN+rVV10": 6.0, "PBEsol": 6.0, "rev-vdW-DF2": 6.0, "HSE06+D3(BJ)": 6.0}, "bulk_metal_cohesive_energy_eV": {"r²SCAN+rVV10": 5.99, "PBEsol": 7.12, "rev-vdW-DF2": 6.76}, "clean_slab_in_r²SCAN+rVV10": {"band_edges_from_the_vacuum_on_a_3x3_mesh_through_Gamma_eV": [-5.95, -3.98]}, "run_times": ["relaxations with a learned potential, and not DFT, 6 runs (49 to 50 atoms): 1 to 10 s each on one shared H100.", "search for a cluster's structures on the learned potential PET-MAD-S v1.6.0, 2 runs (49 to 50 atoms): 120 to 125 s each on 8 vCPUs (AMD EPYC, Intel Xeon).", "search for a cluster's structures on the learned potential PET-OMat-S v1.0.0, 2 runs (49 to 50 atoms): 79 to 193 s each on 8 vCPUs (AMD EPYC, Intel Xeon).", "r²SCAN+rVV10 points of a first look at a cluster, in the DFT code, 7 runs (49 to 50 atoms): 97 to 445 s each on 8 vCPUs (AMD EPYC, Intel Xeon).", "r²SCAN+rVV10 points of a first look at a cluster (first steps chosen on PET-MAD-S v1.6.0, corrected to them), in the DFT code, 6 runs (49 to 50 atoms): 136 to 809 s each on 8 vCPUs (AMD EPYC, Intel Xeon).", "r²SCAN+rVV10 points of a first look at a cluster (first steps chosen on PET-OMat-S v1.0.0, corrected to them), in the DFT code, 4 runs (49 to 50 atoms): 114 to 1,011 s each on 8 vCPUs (AMD EPYC, Intel Xeon).", "r²SCAN+rVV10 points that relax a cluster (first steps chosen on PET-MAD-S v1.6.0, corrected to them), in the DFT code, 4 runs (50 atoms): 77 to 524 s each on 8 vCPUs (AMD EPYC, Intel Xeon).", "r²SCAN+rVV10 points that relax a cluster (first steps chosen on PET-OMat-S v1.0.0, corrected to them), in the DFT code, 3 runs (49 to 50 atoms): 61 to 453 s each on 8 vCPUs (AMD EPYC, Intel Xeon).", "r²SCAN+rVV10 points that relax a cluster, in the DFT code, 4 runs (49 to 50 atoms): 107 to 470 s each on 8 vCPUs (AMD EPYC, Intel Xeon).", "r²SCAN+rVV10 points that relax a cluster, with the search for lower states (first steps chosen on PET-MAD-S v1.6.0, corrected to them), in the DFT code, 2 runs (50 atoms): 430 to 659 s each on 16 vCPUs (AMD EPYC 9755, Intel Xeon).", "r²SCAN+rVV10 points that relax a cluster, with the search for lower states, in the DFT code, 3 runs (49 to 50 atoms): 414 to 584 s each on 16 vCPUs (Intel Xeon).", "PBEsol points that relax a cluster, with the search for lower states (first steps chosen on PET-MAD-S v1.6.0, corrected to them), in the DFT code (50 atoms): 307 s on 16 vCPUs (AMD EPYC 9755).", "rev-vdW-DF2 points that relax a cluster, with the search for lower states (first steps chosen on PET-MAD-S v1.6.0, corrected to them), in the DFT code (50 atoms): 300 s on 16 vCPUs (Intel Xeon).", "HSE06+D3(BJ) single point of a cluster on its slab, with the search for lower states, in the DFT code, 3 runs (49 to 50 atoms): 637 to 1,020 s each on 32 vCPUs (AMD EPYC, AMD EPYC 9755, Intel Xeon).", "r²SCAN+rVV10 single points of a cluster lifted off its slab, with the search for lower states, in the DFT code, 2 runs (2 atoms): 55 to 80 s each on 8 vCPUs (AMD EPYC, Intel Xeon).", "PBEsol points that relax a cluster, with the search for lower states, in the DFT code, 2 runs (49 to 50 atoms): 333 to 419 s each on 16 vCPUs (AMD EPYC 9755).", "rev-vdW-DF2 points that relax a cluster, with the search for lower states, in the DFT code, 2 runs (49 to 50 atoms): 353 to 1,467 s each on 16 vCPUs (Intel Xeon).", "r²SCAN+rVV10 scan of a sheet's lattice constant in the DFT code (3 atoms): 13 s on 8 vCPUs (AMD EPYC).", "r²SCAN+rVV10 relaxation of a clean slab (48 atoms): 75 s on 16 vCPUs (AMD EPYC).", "test of whether clusters break a slab's bonds, on the learned potential PET-MAD-S v1.6.0 (52 atoms): 103 s on 4 vCPUs (AMD EPYC).", "test of whether clusters break a slab's bonds, on the learned potential PET-OMat-S v1.0.0 (52 atoms): 164 s on 4 vCPUs (AMD EPYC).", "drawing of a cluster's random starts, 14 runs (49 to 54 atoms): 1 to 5 s each on 4 vCPUs (AMD EPYC, Intel Xeon).", "PBEsol scan of a sheet's lattice constant in the DFT code (3 atoms): 12 s on 8 vCPUs (AMD EPYC).", "PBEsol relaxation of a clean slab, 2 runs (48 atoms): 8 to 68 s each on 16 vCPUs (AMD EPYC).", "rev-vdW-DF2 scan of a sheet's lattice constant in the DFT code (3 atoms): 23 s on 8 vCPUs (AMD EPYC).", "rev-vdW-DF2 relaxation of a clean slab, 2 runs (48 atoms): 11 to 86 s each on 16 vCPUs (AMD EPYC, Intel Xeon).", "r²SCAN+rVV10 single point of a clean slab, with the search for lower states, in the DFT code (48 atoms): 66 s on 16 vCPUs (AMD EPYC).", "r²SCAN+rVV10 states of a free atom in the DFT code (1 atoms): 25 s on 8 vCPUs (AMD EPYC).", "r²SCAN+rVV10 relaxation of a bulk metal in the DFT code (1 atoms): 9 s on 8 vCPUs (AMD EPYC).", "r²SCAN+rVV10 single point of a clean slab, for its band edges, in the DFT code (48 atoms): 8 s on one H200.", "PBEsol single point of a clean slab, with the search for lower states, in the DFT code (48 atoms): 32 s on 16 vCPUs (AMD EPYC).", "PBEsol states of a free atom in the DFT code (1 atoms): 10 s on 8 vCPUs (AMD EPYC).", "PBEsol relaxation of a bulk metal in the DFT code (1 atoms): 7 s on 8 vCPUs (AMD EPYC).", "rev-vdW-DF2 single point of a clean slab, with the search for lower states, in the DFT code (48 atoms): 40 s on 16 vCPUs (AMD EPYC).", "rev-vdW-DF2 states of a free atom in the DFT code (1 atoms): 18 s on 8 vCPUs (AMD EPYC).", "rev-vdW-DF2 relaxation of a bulk metal in the DFT code (1 atoms): 7 s on 8 vCPUs (AMD EPYC).", "HSE06+D3(BJ) single point of a clean slab, with the search for lower states, in the DFT code (48 atoms): 23 s on one H200.", "HSE06+D3(BJ) states of a free atom in the DFT code (1 atoms): 21 s on 8 vCPUs (AMD EPYC).", "HSE06+D3(BJ) single point of a clean slab, for its band edges, in the DFT code (48 atoms): 8 s on one H200."]}